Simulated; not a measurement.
{"property": "the segregation of a surface solute to a step, and its effect on the step's energy", "crystal": "fcc Cu", "terrace": "(100)", "step": "the step along [011]", "guest": "Sn", "series": ["Solutes at the step along [011] on Cu(100), by the guest", "Sn as a solute at steps, by the surface and its step"], "method": "Plane-wave PAW DFT in VASP 6.6.1, in r²SCAN+rVV10, PBEsol and RPBE, with the datasets Cu and Sn_d (made for PBE), a cutoff of 400 eV and 0.3 eV of first-order Methfessel–Paxton smearing, from which the energies are extrapolated to none. In rVV10, b is 11.95. PBEsol relaxed the atoms, keeping their symmetry, until no force passed 0.020 eV/Å, with rough real-space projectors and 12 k-points in the whole zone. Each method's energy is a single point on that structure, stretched to the method's own bulk lattice, on 39 k-points in PBEsol and as dense a mesh in the others. The runs have no spin. There is no spin–orbit, zero-point or thermal term. No reconstruction was tried, though some real faces and edges have one. The slab is a (9 -1 1) vicinal face of 81 atoms, about 6 layers thick with its lowest 39 atoms held, whose terraces are 11.4 Å wide. It has one guest in each 7.6 Å along the steps. The k-mesh is about 1.4 times as dense each way as our usual one. All sites share that cell and k-mesh, and the single points have a dipole correction.", "definitions": "The guest took the place of one Cu atom in the top layer: in the terrace's middle, in the step's edge, or in its foot, which is the lower terrace's first bare row. It was also added against the step, where the next row would begin, and in each sort of hollow in the terrace's middle. Those slabs have one more Cu atom, which is counted at the bulk metal's energy, as if it came from a kink. Deeper sites, kinks and pairs of guests weren't tried, and any of them may lie lower. The binding is the lowest energy in the terrace's middle less the lowest at the step, so a positive one means that the guest gathers at steps. The ratio of occupancies is the Boltzmann factor of that alone, for dilute guests in equilibrium. The change in the step's energy is for moving one guest from the terraces to each 7.6 Å of step. Distances are PBEsol's, with the edge and the terrace's plane taken at the unrelaxed sites, and neighbours' coordinates are along the step, across it towards the lower terrace, and up from the terrace. A change in the work function is from the clean slab's, is converged only to about 0.04 eV, and is left out where a run's density hadn't settled enough for that.", "known_errors": "This method missed our check against 30 observations of whether a guest gathers at steps, which asked it to beat always guessing steps. The sign of r²SCAN+rVV10's binding was right in 27 of the 29 that it was run on, and PBEsol's and RPBE's in 28 of 30, exactly as many as by that guess. Every wrong sign was that of a binding within about 0.06 eV of zero, and r²SCAN+rVV10's for Fe in Pt compared unlike magnetic states. The test is weak: only two of the observed guests stay on terraces, several were seen as rows and not as single atoms, and it doesn't test the binding's size. Those counts are for our usual k-mesh. On a denser one, r²SCAN+rVV10's binding of S on Cu(100) goes from just under zero to 0.02 eV, which makes that sign wrong too. The cell's size is the largest numerical error that we found. In PBEsol tests of guests on Cu, Mo and Ru, terraces about 1.5 times as wide moved the binding by 0.01 to 0.12 eV, which is 5 to 40% of those over 0.1 eV. From five to seven layers, that of Cu in Mo ranged from 0.30 to 0.35 eV. From five to eight, that of In in Cu fell from 0.13 to 0.09 eV, though on a denser k-mesh only from 0.11 to 0.10. Denser meshes moved four guests' bindings by at most 0.02 eV (17%), but that of S on a thinner slab of Cu(100) from 0.03 to 0.06 eV. For 40 guests on Cu and Ag that we chose for their sensitivity to the mesh, one 1.4 times as dense each way as our usual one moved the bindings by a median of 0.03 eV and by at most 0.05 eV, and those over 0.1 eV by 4 to 30%. On Al, a mesh 1.7 times as dense each way as our usual one moved them by up to 0.05 eV, which took that of Ag from 0.25 to 0.20 eV (20%). Relaxing in each method moved those of In and O on Cu, which have no spin, by under 0.01 eV (5%). In r²SCAN+rVV10 it lowered that of Mo in Cu, whose moment differs between methods, by 0.03 eV (19%). Randomly moved starts found no lower site in four cases.", "binding_to_the_step_eV": {"r²SCAN+rVV10": 0.14, "PBEsol": 0.13, "RPBE": 0.12}, "agreement": "The methods agree on its sign, and their range is 14% of their mean.", "energies_relative_to_that_in_the_terrace_eV": {"in the edge": {"r²SCAN+rVV10": -0.14, "PBEsol": -0.13, "RPBE": -0.12}, "in the foot": {"r²SCAN+rVV10": 0.38, "PBEsol": 0.35, "RPBE": 0.29}, "added against the step": {"r²SCAN+rVV10": 0.09, "PBEsol": 0.12, "RPBE": 0.06}, "added on the terrace": {"r²SCAN+rVV10": 0.5, "PBEsol": 0.54, "RPBE": 0.38}}, "lowest_at_the_step": {"r²SCAN+rVV10": "in the edge", "PBEsol": "in the edge", "RPBE": "in the edge"}, "check_of_the_k_mesh": "On the relaxations' mesh, which is about 2.1 times as coarse each way, PBEsol's binding changes by +33 meV (26%), and its energies relative to the terrace by up to 47 meV.", "log10_of_the_ratio_of_the_best_step_site's_occupancy_to_the_best_terrace_site's": {"25 °C": {"r²SCAN+rVV10": 2.4, "PBEsol": 2.1, "RPBE": 2.1}, "200 °C": {"r²SCAN+rVV10": 1.5, "PBEsol": 1.3, "RPBE": 1.3}, "400 °C": {"r²SCAN+rVV10": 1.1, "PBEsol": 0.9, "RPBE": 0.9}}, "change_in_the_step's_energy_at_this_coverage_meV_per_ang": {"r²SCAN+rVV10": -19, "PBEsol": -17, "RPBE": -16}, "clean_step_energy_from_thicker_slabs_meV_per_ang": {"r²SCAN+rVV10": 71, "PBEsol": 65, "RPBE": 46}, "sites": [{"site": 1, "place": "in the terrace", "nearest_atoms": "4 Cu of the terrace at 2.62 to 2.64 Å and 4 Cu beneath the surface at 2.90 Å", "above_the_terrace's_plane_ang": 0.52, "energy_relative_to_that_in_the_terrace_eV": {"r²SCAN+rVV10": 0.0, "PBEsol": 0.0, "RPBE": 0.0}, "neighbours_from_the_guest_ang": ["Cu 0.00 2.56 -0.56", "Cu 2.56 -0.01 -0.54", "Cu -2.56 -0.01 -0.54", "Cu 0.00 -2.58 -0.52", "Cu -1.25 -1.27 -2.28", "Cu 1.25 -1.27 -2.28", "Cu -1.25 1.24 -2.31", "Cu 1.25 1.24 -2.31"]}, {"site": 2, "place": "in the edge", "nearest_atoms": "2 Cu of the edge at 2.60 Å, 1 Cu of the terrace at 2.69 Å, 2 Cu of the foot at 2.70 Å and 2 Cu beneath the surface at 2.81 Å", "beyond_the_edge_ang": 0.08, "above_the_edge_ang": 0.32, "energy_relative_to_that_in_the_terrace_eV": {"r²SCAN+rVV10": -0.14, "PBEsol": -0.13, "RPBE": -0.12}, "neighbours_from_the_guest_ang": ["Cu 2.56 -0.14 -0.39", "Cu -2.56 -0.14 -0.39", "Cu 0.00 -2.66 -0.37", "Cu -1.27 1.23 -2.04", "Cu 1.27 1.23 -2.04", "Cu -1.25 -1.35 -2.12", "Cu 1.25 -1.35 -2.12"]}, {"site": 3, "place": "in the foot", "nearest_atoms": "1 Cu of the terrace at 2.49 Å, 2 Cu of the edge at 2.56 Å, 2 Cu of the foot at 2.64 Å and 2 Cu beneath the surface at 2.82 Å", "beyond_the_edge_ang": 1.65, "above_the_edge_ang": -1.15, "energy_relative_to_that_in_the_terrace_eV": {"r²SCAN+rVV10": 0.38, "PBEsol": 0.35, "RPBE": 0.29}, "neighbours_from_the_guest_ang": ["Cu 0.00 2.41 -0.65", "Cu 1.31 -1.87 1.17", "Cu -1.31 -1.87 1.17", "Cu 2.56 -0.38 -0.55", "Cu -2.56 -0.38 -0.55", "Cu -1.25 0.87 -2.38", "Cu 1.25 0.87 -2.38", "Cu 0.00 -2.96 -0.62", "Cu 1.25 -1.63 -2.38", "Cu -1.25 -1.63 -2.38"]}, {"site": 4, "place": "added against the step", "nearest_atoms": "1 Cu of the edge at 2.62 Å, 2 Cu of the terrace at 2.65 Å and 2 Cu of the foot at 2.67 Å", "beyond_the_edge_ang": 2.54, "above_the_edge_ang": 0.19, "energy_relative_to_that_in_the_terrace_eV": {"r²SCAN+rVV10": 0.09, "PBEsol": 0.12, "RPBE": 0.06}, "neighbours_from_the_guest_ang": ["Cu 0.00 -2.61 -0.24", "Cu -1.28 1.28 -1.94", "Cu 1.28 1.28 -1.94", "Cu -1.31 -1.26 -1.95", "Cu 1.31 -1.26 -1.95"]}, {"site": 5, "place": "added on the terrace", "nearest_atoms": "4 Cu of the terrace at 2.59 to 2.60 Å", "above_the_terrace's_plane_ang": 1.85, "energy_relative_to_that_in_the_terrace_eV": {"r²SCAN+rVV10": 0.5, "PBEsol": 0.54, "RPBE": 0.38}, "neighbours_from_the_guest_ang": ["Cu 1.30 -1.29 -1.84", "Cu -1.30 -1.29 -1.84", "Cu 1.30 1.28 -1.85", "Cu -1.30 1.28 -1.85"]}], "clean_slab_in_PBEsol": {"work_function_eV": 4.59, "atom_of_the_terrace": {"neighbours_within_3.0_ang": 8, "filled_d_states'_centre_relative_to_the_Fermi_level_eV": -2.44}, "atom_of_the_foot": {"neighbours_within_3.0_ang": 10, "filled_d_states'_centre_relative_to_the_Fermi_level_eV": -2.66}, "atom_of_the_edge": {"neighbours_within_3.0_ang": 7, "filled_d_states'_centre_relative_to_the_Fermi_level_eV": -2.41}}, "bulk_lattices_ang": {"r²SCAN+rVV10": {"a": 3.571}, "PBEsol": {"a": 3.57}, "RPBE": {"a": 3.677}}, "run_times": ["r²SCAN+rVV10 fit of a bulk lattice, in VASP (1 atoms): 269 s on 16 vCPUs (AMD EPYC).", "PBEsol fit of a bulk lattice, in VASP (1 atoms): 50 s on 16 vCPUs (AMD EPYC).", "RPBE fit of a bulk lattice, in VASP (1 atoms): 55 s on 16 vCPUs (AMD EPYC).", "PBEsol relaxation of a slab, in VASP (27 atoms): 529 s on 16 vCPUs (AMD EPYC).", "PBEsol relaxation of a slab, in VASP, 5 runs (81 to 82 atoms): 1,099 to 2,246 s each on 32 vCPUs (AMD EPYC, Intel Xeon).", "PBEsol single point of a slab, in VASP, 7 runs (81 to 82 atoms): 979 to 1,527 s each on 32 vCPUs (AMD EPYC, Intel Xeon).", "r²SCAN+rVV10 single point of a slab, in VASP, 5 runs (81 to 82 atoms): 1,365 to 3,186 s each on 32 vCPUs (AMD EPYC, Intel Xeon).", "RPBE single point of a slab, in VASP, 5 runs (81 to 82 atoms): 1,067 to 2,441 s each on 32 vCPUs (AMD EPYC, Intel Xeon)."]}